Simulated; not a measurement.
{"title": "Diffusion of S through Cu, as an interstitial", "series": ["Light impurities in Cu, between the sites", "S in elemental metals, between the sites"], "method": "Plane-wave PAW DFT in VASP 6.6.1, in a neutral periodic cell of the ideal crystal, of fixed size, with no spin–orbit coupling. The supercells have no spin, though PBEsol tested the guest's main structures for a moment. The learned potentials PET-MAD-S 1.6 and PET-OMat-S 1.0 proposed structures and shaped the optimiser's steps, and give none of the values. r²SCAN relaxed them with quicker settings: a coarse 2×2×2 k-mesh, a smearing of 0.2 eV, a cutoff of 400 eV, and softer PAW datasets, some with fewer semicore shells. Those also gave the guest's force constants, by central differences with the host held still. Its final energies are single points at 500 eV, with the recommended or harder datasets, on a 6×6×6 mesh in the coarse mesh's density (Harris's energy), extrapolated from a smearing of 0.1 eV to none. For those each structure was given any symmetry that it had within 0.1 Å, and stretched to those datasets' lattice, which was relaxed at 800 eV. r²SCAN+rVV10, PBEsol and RPBE gave single points at those structures on the coarse mesh, stretched to each one's own lattice (for r²SCAN+rVV10 only to first order, by the pressure), and take r²SCAN's correction for the mesh and its force constants. Each relaxed its own gases and elements.", "search": "Between them the potentials found 8 forms and tried 88 paths. r²SCAN's runs on those that could matter numbered 12 for single points, 4 for relaxations and 3 for searches for saddles. Each new saddle that converged was followed down to its ends. Twenty random cases were searched again, harder and from another seed but with the same potentials. They gave no path that was over 0.02 eV (1%) lower. The guest may push out a host atom that stays near, but the crystal has no other defect. In a real film, grain boundaries are often much faster than the lattice.", "definitions": "A migration barrier is the highest saddle of the lowest path found on which the guest can travel without end in those directions, over its lowest form. Directions are on the conventional cell's three axes. The diffusivity is a lone interstitial's, from harmonic transition-state theory for each hop found, summed over the crystal's network of them. It counts only the guest's own vibrations, and leaves out the host's, tunnelling, recrossing, expansion, melting and changes of phase. The theory fails where a barrier is under a few kT, and an error of 0.1 eV is 0.75 decades at 400 °C. The activation energy and D₀ are those of the tangent to ln D against 1/kT. The permeability is the interstitials' steady flux times a film's thickness, with 1 bar of each named gas on one side and no guest on the other. It assumes a dilute solution, surfaces in equilibrium with the gases, and that no compound of the guest forms, so under a reactive gas it's only a coefficient, to be scaled down to the guest's real activity. A relaxation volume is the defect's swelling of the crystal at a fixed shape: the rise in the cell's pressure times its volume, over the bulk modulus for an even scaling of the perfect crystal. A free crystal's can differ much where the crystal is anisotropic or its atoms shift under pressure, and a small one even in sign. The strain energy is roughly what the even swelling would release, and hasn't been taken off.", "known_errors": "We found no sound measurement for this sort of guest and host, so these values are unchecked. In tests, a still finer mesh moved barriers by up to 0.04 eV (3%) in eight cases, harder datasets at 600 eV by up to 0.01 eV (1%) in six, and a self-consistent density by as much in five. The fine mesh's own correction can be 0.2 eV (about 10%), so the path that the coarse one chose may not be quite the lowest. The cell's size wasn't tested. Relaxation volumes come from the coarse mesh, and were up to 12% off for five interstitials, and probably about 20% for copper's vacancy, though one doubtful test gave 50%. A hop that seemed to lie well under the highest had only one single point, which can miss its top.", "doubts": ["Some of these results are doubtful; see the notes after them."], "host": {"name": "Cu", "structure": "face-centred cubic", "space_group": "Fm-3m (225)", "r²SCAN lattice constants, Å": [3.574, 3.574, 3.574], "r²SCAN bulk modulus, under a uniform stretch with no relaxation, GPa": 162, "supercell": "108 sites, about 11 Å or more from their images"}, "traps": "In r²SCAN, a vacancy binds this guest by 3.16 eV. With vacancies in equilibrium, r²SCAN has only about 10^-16 of the guests as interstitials at 400 °C. So a measured diffusivity would be that much lower, unless the guest moves faster with vacancies, which wasn't calculated. Such traps lower the effective diffusivity, but not the steady permeation by interstitials.", "values": {"migration barrier in all three dimensions, eV": {"static": {"r²SCAN": 0.63, "r²SCAN+rVV10": 0.64, "PBEsol": 0.63, "RPBE": 0.54}, "with zero-point energies": {"r²SCAN": 0.61, "r²SCAN+rVV10": 0.62, "PBEsol": 0.61, "RPBE": 0.52}}, "agreement": "r²SCAN, r²SCAN+rVV10, PBEsol and RPBE put the lowest static barrier from 0.54 to 0.64 eV, a spread of 16% of r²SCAN's value.", "diffusivity": {"log₁₀ D, with D in m²/s": {"100 °C": {"r²SCAN": -14.6, "r²SCAN+rVV10": -14.8, "PBEsol": -14.7, "RPBE": -13.4}, "400 °C": {"r²SCAN": -10.8, "r²SCAN+rVV10": -10.9, "PBEsol": -10.8, "RPBE": -10.2}, "800 °C": {"r²SCAN": -9.0, "r²SCAN+rVV10": -9.1, "PBEsol": -9.1, "RPBE": -8.7}}, "activation energy at 400 °C, eV": {"r²SCAN": 0.63, "r²SCAN+rVV10": 0.64, "PBEsol": 0.63, "RPBE": 0.54}, "log₁₀ D₀ at 400 °C, with D₀ in m²/s": {"r²SCAN": -6.1, "r²SCAN+rVV10": -6.1, "PBEsol": -6.1, "RPBE": -6.1}}, "log₁₀ of the permeability, in atoms m⁻¹ s⁻¹": {"under S₂": {"100 °C": {"r²SCAN": -19.0, "r²SCAN+rVV10": -19.3, "PBEsol": -16.6, "RPBE": -17.0}, "400 °C": {"r²SCAN": -2.5, "r²SCAN+rVV10": -2.7, "PBEsol": -1.2, "RPBE": -1.4}, "800 °C": {"r²SCAN": 5.2, "r²SCAN+rVV10": 5.1, "PBEsol": 6.1, "RPBE": 5.9}}, "under H₂S and H₂": {"100 °C": {"r²SCAN": -26.9, "r²SCAN+rVV10": -27.2, "PBEsol": -26.5, "RPBE": -24.3}, "400 °C": {"r²SCAN": -5.8, "r²SCAN+rVV10": -6.0, "PBEsol": -5.6, "RPBE": -4.4}, "800 °C": {"r²SCAN": 4.1, "r²SCAN+rVV10": 4.0, "PBEsol": 4.2, "RPBE": 5.0}}}}, "the lowest form, in r²SCAN": {"form": "The guest lies 1.64 Å from the nearest site, which is one of Cu.", "guest's nearest atoms' distances, Å": {"Cu": [2.1, 2.1, 2.1, 2.19, 2.19, 2.19]}, "guest's Bader charge, e": -0.73, "guest's Bader volume, Å³": 13.4, "quanta of the guest's vibrations, meV": [41, 45, 45], "relaxation volume, Å³": 24.2, "strain energy of the fixed cell, eV": 0.24, "atoms around the guest (x y z from it, Å)": "Cu 0.23 -2.07 -0.23; Cu -2.07 0.23 -0.23; Cu 0.23 0.23 2.07; Cu 0.20 0.20 -2.17; Cu 2.17 0.20 -0.20; Cu 0.20 2.17 -0.20; Cu -1.62 -1.62 1.62; Cu -1.65 -1.65 -1.97; Cu 1.97 -1.65 1.65; Cu -1.65 1.97 1.65; Cu 1.99 -1.67 -1.99; Cu -1.67 1.99 -1.99; Cu 1.99 1.99 1.67; Cu 1.99 1.99 -1.99"}, "the highest saddle for travel in all three dimensions, in r²SCAN": {"on a hop in which": "the guest moves 2.08 Å", "form": "The guest lies 1.26 Å from the nearest site, which is one of Cu. Sites with no atom of their own within 0.7 Å: Cu (1.3 Å from the guest), Cu (1.3 Å from the guest). An atom of Cu (2.0 Å from the guest) lies off the sites, or shares one. An atom of Cu (2.0 Å from the guest) lies off the sites, or shares one.", "guest's nearest atoms' distances, Å": {"Cu": [2.02, 2.02, 2.29, 2.29, 2.29, 2.29]}, "guest's Bader charge, e": -0.69, "guest's Bader volume, Å³": 13.7, "quanta of the guest's vibrations across the path, meV": [28, 64], "relaxation volume, Å³": 25.4, "strain energy of the fixed cell, eV": 0.26, "atoms around the guest (x y z from it, Å)": "Cu -1.43 0.00 1.43; Cu 1.43 0.00 -1.43; Cu -0.93 -1.88 -0.93; Cu 0.93 -1.88 0.93; Cu -0.93 1.88 -0.93; Cu 0.93 1.88 0.93; Cu -2.72 0.00 -0.88; Cu -0.88 0.00 -2.72; Cu 0.88 0.00 2.72; Cu 2.72 0.00 0.88; Cu -2.78 -1.89 0.92; Cu -0.92 -1.89 2.78; Cu 0.92 -1.89 -2.78; Cu 2.78 -1.89 -0.92; Cu -2.78 1.89 0.92; Cu -0.92 1.89 2.78; Cu 0.92 1.89 -2.78; Cu 2.78 1.89 -0.92"}, "path": {"about": "These hops can be repeated without end, with any steps between forms that differ by under 0.35 Å, which are taken to have no barrier and aren't listed. Energies here are r²SCAN's with the quicker settings, which can be 0.1 eV or more off, over form A, which is the lowest. A form with no energy wasn't fully relaxed in DFT, and its shape may be a learned potential's.", "forms": {"A": {"energy, eV": 0.0, "form": "The guest lies 1.64 Å from the nearest site, which is one of Cu.", "guest's nearest atoms' distances, Å": {"Cu": [2.1, 2.1, 2.1, 2.19, 2.19, 2.19]}}}, "hops": [{"from": "A", "to": "A", "in which": "the guest moves 2.08 Å", "top, eV": 0.62}]}, "notes_on_the_results": {"doubts": ["The fixed cell holds 0.26 eV of strain with the highest saddle, and in a larger one its energy would probably be lower by half of that or more."]}, "run_times": ["a perfect crystal, relaxed in r²SCAN in VASP, 3 runs (1 atoms): 43 to 139 s each on 32 vCPUs (AMD EPYC).", "a perfect crystal, relaxed in PBEsol in VASP, 2 runs (1 atoms): 47 to 59 s each on 32 vCPUs (AMD EPYC).", "a perfect crystal, relaxed in RPBE in VASP, 2 runs (1 atoms): 54 to 70 s each on 32 vCPUs (AMD EPYC, Intel Xeon).", "a perfect crystal, relaxed in r²SCAN+rVV10 in VASP, 2 runs (1 atoms): 77 to 83 s each on 32 vCPUs (Intel Xeon).", "a reference gas, relaxed in r²SCAN in VASP, with its vibrations, 3 runs (2 to 3 atoms): 197 to 384 s each on 16 vCPUs (AMD EPYC).", "a reference gas, relaxed in PBEsol in VASP, with its vibrations, 3 runs (2 to 3 atoms): 159 to 232 s each on 16 vCPUs (AMD EPYC).", "a reference gas, relaxed in RPBE in VASP, with its vibrations, 3 runs (2 to 3 atoms): 90 to 222 s each on 16 vCPUs (AMD EPYC, Intel Xeon).", "a reference gas, relaxed in r²SCAN+rVV10 in VASP, with its vibrations, 3 runs (2 to 3 atoms): 550 to 1,131 s each on 16 vCPUs (AMD EPYC, Intel Xeon).", "single points in r²SCAN and r²SCAN+rVV10 in VASP, with Bader charges by critic2, and r²SCAN's levels on the fine mesh, 4 runs (108 to 109 atoms): 1,477 to 5,185 s each on 32 vCPUs (AMD EPYC, Intel Xeon).", "a PBEsol single point in VASP, on the coarse mesh, 4 runs (108 to 109 atoms): 607 to 924 s each on 16 vCPUs (AMD EPYC).", "a RPBE single point in VASP, on the coarse mesh, 4 runs (108 to 109 atoms): 661 to 1,118 s each on 16 vCPUs (AMD EPYC).", "a search for forms and paths with the learned potential PET-MAD-S 1.6, which only proposes structures (109 atoms): 737 s on 8 vCPUs (AMD EPYC).", "a search for forms and paths with the learned potential PET-OMat-S 1.0, which only proposes structures (109 atoms): 424 s on 8 vCPUs (AMD EPYC).", "the choice of the next runs, with any further paths from the learned potential PET-MAD-S 1.6, 6 runs: 2 to 6 s each on 4 vCPUs (AMD EPYC, Intel Xeon).", "a r²SCAN single point in VASP, to screen a proposed structure, 12 runs (109 atoms): 466 to 1,011 s each on 16 vCPUs (AMD EPYC, Intel Xeon).", "a r²SCAN relaxation in VASP, with the guest's force constants, 4 runs (109 atoms): 2,003 to 2,624 s each on 32 vCPUs (AMD EPYC, Intel Xeon).", "a r²SCAN search for a saddle in VASP, with the guest's force constants and a descent to its ends, 3 runs (109 atoms): 2,526 to 6,209 s each on 32 vCPUs (AMD EPYC, Intel Xeon).", "PBEsol single points in VASP, with and without spin, 2 runs (109 atoms): 1,568 to 1,582 s each on 16 vCPUs (AMD EPYC)."]}